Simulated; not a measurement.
{"formula": "Cm2Zr2O7", "space_group": "Fd-3m", "property": "magnetic ground state among collinear orders", "method": {"name": "r²SCAN", "program": "dft", "known_error": "On compounds of Ce, Yb and the actinides in our tests, it told rightly whether a magnet has a net moment or is an antiferromagnet in 29 of 41, and gave moments to 30 of 43 that have no magnetic order."}, "notes": ["The moments are spins alone, and a site's is that within a sphere whose radius is about 0.4 of its atom's shortest bond.", "The values with spin–orbit coupling rest on a further run, with no atom moved and the spins started along c. All the others leave it out.", "Nearly all the compounds of Cm from which the hull is built are copies of like elements' compounds, so a missing competing phase is likelier than usual.", "The gap in r²SCAN is typically 20 to 30% too narrow, by our tests.", "With spin–orbit coupling a gap in r²SCAN is usually too narrow, so it needn't be nearer the real one than the gap without."], "caution": "Some of these results are doubtful; see the notes after them.", "structure": {"origin_choice": 2, "cell": {"a": 10.676}, "sites": [["Cm", "16c", 0, 0, 0], ["Zr", "16d", 0.5, 0.5, 0.5], ["O", "8a", 0.125, 0.125, 0.125], ["O", "48f", 0.415, 0.125, 0.125]], "relaxed_in": "r²SCAN", "starting_structure": "a guess, made by putting other elements into another crystal's structure, with its cell estimated from like compounds, by learned potentials and a fit to DFT's volumes"}, "values": {"magnetic_order": "antiferromagnetic", "kind_of_order_is_decided_in_this_method": true, "net_moment_μB_per_formula_unit": 0.0, "site_moments_μB": {"Cm": [6.37, -6.37]}, "with_spin_orbit": {"sizes_of_spin_moments_μB": {"Cm": 6.2}}, "without_it_on_the_same_k_points": {"sizes_of_spin_moments_μB": {"Cm": 6.37}}, "list_of_orders": [{"order": "spins opposed in 2/3 of the Cm–Cm pairs at 3.77 Å and 1/3 at 6.54 Å", "energy_meV_per_magnetic_atom": -15.4}, {"order": "the ground state's order (spins opposed in 2/3 of the Cm–Cm pairs at 3.77 Å and 2/3 at 6.54 Å)", "energy_meV_per_magnetic_atom": -15.4}, {"order": "spins opposed in half of the Cm–Cm pairs at 3.77 Å and half at 6.54 Å", "energy_meV_per_magnetic_atom": -11.5}, {"order": "spins opposed in 1/3 of the Cm–Cm pairs at 3.77 Å and 2/3 at 6.54 Å", "energy_meV_per_magnetic_atom": -7.8}, {"order": "parallel spins", "energy_meV_per_magnetic_atom": 0}]}, "ground_state": {"method": "r²SCAN", "program": "dft", "energy_above_hull_meV_per_atom": 0}, "notes_on_the_results": {"notes": ["By their coarse meshes of k-points, the list's energies can be several meV off.", "Spins are opposed in 2/3 of the Cm–Cm pairs at 3.77 Å. The spins form alternating (100) layers, 2.7 Å apart.", "This is the lowest state found from five collinear starts. The list's distances and energies, per Cm, are from rougher runs with fewer k-points, on the structure relaxed from parallel spins. With the full k-points, and relaxed only where that promised a gain, this state lies 15.3 meV per Cm below parallel spins. Relaxing this order promised next to no gain, so its structure is the one to which the parallel start relaxed. The order that is lowest in the list has no final run to set against this one, so the pattern of the opposed spins is in doubt."]}}